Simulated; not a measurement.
{"property": "local vibrational modes of a defect", "host": "diamond", "formula": "C", "defect": "S on a site of C paired with S on a site of C", "symbol": "S_C–S_C", "charge": "-1", "space_group_of_the_host": "Fd-3m", "series": ["Local modes of S on a site of C paired with another defect, in diamond", "Local modes of S_C–S_C in diamond, by charge", "Local modes of S_C–S_C(-1) across hosts"], "method": "Every value is calculated by DFT, and not measured, in the plane-wave PAW program VASP 6.6.1, and is in the meta-GGA r²SCAN unless it's under another method's name. The cell has 96 sites, on the lattice of r²SCAN in our DFT code, with one mean-value k-point, a cutoff of 500 eV and the PAW files C_GW_new and S_GW. Its charge has a uniform background, and its forces no correction for that. Each run began with a rough one in PBEsol, from neutral atoms, whose mismatch in charge can set off a BRMIX warning there. The form and spin that it starts from were the lowest at this charge in HSE06, in a search of many sites, shapes and spins in our DFT code, on an earlier build, in which this charge is stable for some Fermi levels. That leaves out states whose carrier spreads into the host's bands. Such a search misses a lower form in about 4% of cases. r²SCAN relaxed that start, and moved the light atom (S#1) by ±0.02 Å along three axes. The other force constants began as the perfect supercell's in r²SCAN, with guessed springs for new bonds. Those that a local mode needs were then calculated, by further moves along it, until at least 95% of it lay along calculated moves. That analysis is by our own code. To compare methods, the screened hybrid HSE06 and the GGAs PBEsol and RPBE were each set to relax the defect in that cell, and to move one light atom there along its stiffest axis. All keep that one lattice. Each method's own would change its values. There is no dispersion term, spin–orbit coupling, temperature or zero-point expansion of the lattice.", "lab_check": "For modes of heavier atoms, r²SCAN passed a check against 45 measured lines in semiconductors, with none in an oxide. It found no mode for one. Its harmonic values of the rest were 2.0% off on average and 9% at worst, and its changes between defects in one host were 8% off, with the right sign in 269 of the 270 that were over 3%. HSE06 was about 2% off, and PBEsol and RPBE 3 to 4% too low. Over both H and heavier atoms, 45 isotope shifts were 4.6% off. Most of the measured lines were read in abstracts, reviews and tables, and no mode in a gap of the host's bands was among them.", "known_error": "In 95 defects in oxides, nitrides and other crystals with wide gaps, a cell of about twice this size changed local modes by 0.5% on average and 2.6% at most, but for one that relaxed otherwise. A 2×2×2 k-mesh changed those of about 120 defects by 0.2% on average and 3% at most. Harder PAW files at 950 eV changed 115 defects' modes by 0.5% on average and 7% at most. Moving every atom changed three defects' by at most 0.2%. A mode near a band's edge can count as local in one cell and not in another, and one can be missed if it's weakly localised, above all in a gap, or if it lies mostly on a displaced neighbour. Under 1,000 cm⁻¹ HSE06's values, which come from its forces, are now and then rough. ", "definitions": "A local mode here lies outside the perfect crystal's phonon bands (over 1% above their top, or in a gap and 2.5% clear of them), and has at least 30% of its kinetic energy on the light atoms and their neighbours. The defect's other atoms may have modes of their own, which are given apart, and only where they were calculated and lie over 2% above the bands. The point group is that of the atoms within about 3 Å of the defect, to 0.05 Å. Modes that it makes degenerate are given as one, at their mean, since the cell's shape and its k-points can split them, and can lower the point group too. Wavenumbers are harmonic unless they're called anharmonic, and are for each element's commonest isotope. Whether a mode shows in infrared absorption or Raman scattering isn't calculated. A light atom's force constants and own wavenumbers are with every other atom held, along its three principal axes, and aren't lines of a spectrum. Its quartiles are those of the wavenumbers among which its kinetic energy along that axis is shared once all atoms move. Inside the host's bands these are rough, since they rest mostly on the perfect crystal's force constants, and are no sharp lines. A small v is a vacancy.", "notes": ["It probably has at least one mode outside the host's bands that wasn't calculated, and so isn't listed."], "structure_in_r²SCAN": {"shape": "One S lies on a 4-fold site of C, with 5 C at 1.78 to 1.93 Å and 1 S at 2.33 Å. One S lies between the sites, with 6 C at 1.65 to 2.10 Å and 1 S at 2.33 Å. A 4-fold site of C is empty, 1.26 Å from the S and 1.14 Å from the S. Those two atoms are 2.33 Å apart. Of the host's other atoms, these have drawn apart: C–C from 1.54 to 2.35 Å and C–C from 1.54 to 2.34 Å.", "point_group": "Cs", "atoms_Å": {"S#1": "0.000 0.000 0.000", "C#2": "-0.180 -0.386 1.590", "C#3": "1.595 -0.394 -0.209", "C#4": "0.148 0.916 -1.505", "C#5": "-1.511 0.923 0.160", "C#6": "-0.652 1.856 -0.642", "C#7": "-0.580 -1.930 -0.581", "S#8": "1.121 -1.721 1.105"}, "largest_force_left_eV/Å": 0.004}, "electrons_in_r²SCAN": {"net_spin_μB": 1, "moments_in_the_atoms'_spheres_μB": {"S#1": 0.3, "C#2": 0.07, "C#3": 0.05, "C#7": 0.09}, "least_gap_within_one_spin_at_the_k_point_eV": 1.39, "energies_of_other_net_spins_above_it_unrelaxed_eV": {"3 μB": 1.89}}, "top_of_the_host's_phonon_bands_in_r²SCAN": "1349 cm⁻¹, from the force constants of a perfect cell of 216 sites.", "local_modes": "In r²SCAN none was found about S#1, whose motion is shared among the host's own modes, or only weakly localised.", "light_atoms_in_r²SCAN": [{"atom": "S#1", "neighbours_Å": {"C#2": 1.646, "C#3": 1.656, "C#4": 1.768, "C#5": 1.778, "C#6": 2.069, "C#7": 2.097, "S#8": 2.332}, "principal_axes": [{"axis": "-0.64 0.35 -0.69", "force_constant_eV/Å²": 71.8, "own_wavenumber_cm⁻¹": 781, "quartiles_cm⁻¹": [420, 680, 970]}, {"axis": "0.73 -0.03 -0.68", "force_constant_eV/Å²": 43.0, "own_wavenumber_cm⁻¹": 605, "quartiles_cm⁻¹": [390, 390, 710]}, {"axis": "0.26 0.94 0.24", "force_constant_eV/Å²": 29.9, "own_wavenumber_cm⁻¹": 505, "quartiles_cm⁻¹": [350, 420, 550]}]}], "own_wavenumber_of_S#1_along_its_stiffest_axis": {"by_method_cm⁻¹": {"r²SCAN": 781, "HSE06": 790, "PBEsol": 767, "RPBE": 773}, "methods'_range_as_%_of_their_mean": 2.9}, "bonds_by_method_Å": {"mean from S#1 to C#2 and C#3": {"r²SCAN": 1.651, "HSE06": 1.653, "PBEsol": 1.657, "RPBE": 1.657}}, "host_crystal": {"primitive_cell_Å": ["0.0000 1.7799 -1.7799", "-1.7799 -1.7799 0.0000", "0.0000 1.7799 1.7799"], "supercell_matrices": {"96 sites": [[2, 4, 4], [0, 4, 1], [-2, 0, 3]]}}, "run_times": ["r²SCAN relaxation, force constants and local modes, in VASP, in the small cell (96 atoms): 1,482 s on 16 vCPUs (AMD EPYC).", "HSE06 relaxation and displacements, in VASP, in the small cell (96 atoms): 1,113 s on 32 vCPUs (AMD EPYC).", "PBEsol relaxation and displacements, in VASP, in the small cell (96 atoms): 449 s on 16 vCPUs (AMD EPYC).", "RPBE relaxation and displacements, in VASP, in the small cell (96 atoms): 589 s on 16 vCPUs (AMD EPYC).", "r²SCAN single point at another spin, in VASP, in the small cell (96 atoms): 117 s on 16 vCPUs (AMD EPYC)."]}